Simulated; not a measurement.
{"material": "amorphous Si₇₉Y₁₁Sr₁₀ oxide", "family": "silicate, aluminate and oxynitride glasses", "design": {"Al": 0, "Mg": 0, "Sr": 10, "La": 0, "Y": 11, "Sc": 0, "Ta": 0, "Ti": 0, "nitrogen": 0}, "nominal_atomic_percent": {"Si": 27.77, "Y": 3.87, "Sr": 3.52, "O": 64.85}, "method": "One small cell of this glass, which a learned potential quenched from the melt. r²SCAN in the DFT code relaxed the atoms without spin, in a cell whose volume the potential had set, and HSE06 was run on the result. A gap lies between a cell's highest filled and lowest empty levels at Γ, so tail and defect states count. The formation energy is from the elements' crystals and O₂ and N₂ molecules, with no correction. The quench is many orders of magnitude faster than any real melt's, and the glass has no hydrogen or pores, so a deposited film may be denser or lighter. This composition may crystallise or unmix when it is really melted.", "check_against_measurements": "None of these values has been checked against measurements.", "atoms_in_the_cell": {"O": 52, "Si": 23, "Sr": 3, "Y": 2}, "shows_crystalline_order": false, "formation_energy_ev_per_atom": -3.034, "r2scan_gap_ev": 5.193, "hse06_gap_ev": 6.273, "relaxation": {"converged": true, "steps": 10, "energy_change_ev": -0.114, "largest_force_left_ev_per_angstrom": 0.051}, "structure_from_the_learned_potential": {"cubic_cell_side_angstrom": 10.628, "positions_angstrom": {"O": [[5.075, 0.931, 5.368], [5.302, 6.836, 4.42], [0.575, 5.539, 8.751], [7.363, 0.234, 1.864], [6.993, 4.72, 0.83], [8.984, 5.207, 9.846], [4.343, 7.971, 9.184], [0.899, 5.223, 3.659], [7.846, 7.751, 0.681], [7.572, 1.448, 7.994], [8.886, 10.109, 10.49], [9.544, 6.346, 2.307], [4.37, 10.35, 2.069], [6.987, 3.74, 8.954], [2.942, 4.72, 8.395], [1.159, 0.517, 6.987], [3.38, 5.437, 4.514], [9.424, 9.083, 2.237], [0.917, 3.195, 7.466], [5.52, 2.946, 7.012], [1.848, 8.366, 8.582], [1.749, 7.521, 4.723], [4.649, 4.723, 10.503], [2.553, 1.042, 0.72], [7.419, 2.366, 4.079], [6.55, 4.839, 4.646], [8.225, 8.836, 8.215], [9.713, 7.695, 9.744], [10.274, 3.782, 1.859], [7.471, 7.698, 3.272], [9.833, 1.094, 1.795], [7.542, 7.625, 5.909], [1.439, 5.476, 6.283], [5.925, 9.289, 4.796], [2.33, 3.702, 0.123], [2.629, 6.42, 10.416], [8.544, 2.752, 0.147], [0.349, 2.131, 10.382], [9.187, 6.502, 7.49], [9.962, 8.879, 6.372], [5.486, 2.63, 1.392], [4.464, 10.513, 9.924], [5.312, 9.819, 7.473], [3.062, 2.273, 6.326], [9.087, 4.453, 4.141], [2.781, 8.932, 0.487], [4.642, 3.316, 4.459], [4.953, 5.059, 2.484], [2.522, 1.761, 8.88], [8.019, 3.571, 6.401], [6.599, 9.226, 9.807], [3.446, 9.479, 5.583]], "Si": [[4.565, 2.453, 5.815], [1.907, 1.878, 7.371], [5.208, 9.307, 9.03], [7.758, 3.76, 4.777], [10.082, 4.965, 2.99], [9.801, 6.276, 8.981], [8.759, 7.967, 6.924], [9.942, 2.489, 0.973], [1.863, 5.909, 4.775], [6.611, 7.775, 4.614], [2.8, 7.917, 9.783], [3.139, 4.921, 10.014], [5.466, 4.24, 1.198], [8.246, 8.617, 9.93], [8.866, 10.433, 1.518], [1.462, 4.727, 7.69], [7.075, 2.892, 7.534], [4.917, 9.997, 5.901], [4.979, 5.073, 4.134], [3.55, 10.384, 0.687], [8.596, 7.657, 2.116], [7.866, 4.169, 10.239], [1.982, 2.176, 10.344]], "Sr": [[9.625, 0.317, 8.13], [3.589, 8.289, 3.344], [6.622, 1.168, 10.275]], "Y": [[5.888, 1.27, 3.085], [1.516, 8.911, 6.511]]}}, "structure_relaxed_by_dft": {"cubic_cell_side_angstrom": 10.628, "positions_angstrom": {"O": [[5.162, 0.907, 5.374], [5.251, 6.824, 4.406], [0.611, 5.55, 8.781], [7.349, 0.251, 1.846], [6.999, 4.75, 0.84], [9.037, 5.192, 9.908], [4.342, 7.98, 9.192], [0.898, 5.24, 3.675], [7.823, 7.724, 0.662], [7.548, 1.45, 8.012], [8.875, 10.092, 10.468], [9.541, 6.354, 2.298], [4.37, 10.376, 2.019], [7.016, 3.777, 8.954], [2.968, 4.758, 8.392], [1.124, 0.53, 6.993], [3.375, 5.322, 4.566], [9.376, 9.074, 2.239], [0.964, 3.232, 7.421], [5.533, 2.937, 7.019], [1.858, 8.331, 8.528], [1.83, 7.512, 4.689], [4.669, 4.794, 10.507], [2.559, 1.077, 0.712], [7.445, 2.453, 4.014], [6.508, 4.854, 4.752], [8.149, 8.736, 8.204], [9.718, 7.7, 9.738], [10.218, 3.764, 1.951], [7.444, 7.649, 3.259], [9.824, 1.07, 1.784], [7.549, 7.527, 5.894], [1.44, 5.553, 6.301], [5.944, 9.232, 4.811], [2.376, 3.733, 0.12], [2.629, 6.447, 10.425], [8.525, 2.759, 0.184], [0.357, 2.22, 10.445], [9.178, 6.424, 7.521], [9.944, 8.797, 6.408], [5.482, 2.659, 1.352], [4.444, 10.534, 9.879], [5.329, 9.784, 7.462], [3.102, 2.206, 6.339], [9.054, 4.573, 4.207], [2.746, 8.976, 0.436], [4.691, 3.237, 4.438], [4.969, 5.042, 2.509], [2.483, 1.786, 8.886], [8.04, 3.533, 6.406], [6.587, 9.256, 9.838], [3.455, 9.527, 5.561]], "Si": [[4.602, 2.409, 5.819], [1.901, 1.882, 7.364], [5.213, 9.316, 9.026], [7.751, 3.805, 4.805], [10.064, 4.992, 3.033], [9.819, 6.269, 9.006], [8.737, 7.872, 6.936], [9.915, 2.492, 1.015], [1.888, 5.905, 4.78], [6.595, 7.708, 4.616], [2.792, 7.929, 9.756], [3.154, 4.96, 10.007], [5.478, 4.269, 1.193], [8.224, 8.602, 9.919], [8.846, 10.424, 1.499], [1.486, 4.76, 7.686], [7.083, 2.903, 7.547], [4.943, 9.975, 5.89], [4.968, 5.045, 4.157], [3.542, 10.413, 0.648], [8.567, 7.64, 2.099], [7.884, 4.182, 10.257], [1.977, 2.216, 10.355]], "Sr": [[9.543, 0.229, 7.986], [3.621, 8.329, 3.278], [6.596, 1.171, 10.269]], "Y": [[5.897, 1.345, 3.081], [1.529, 8.901, 6.473]]}}, "run_times": ["a learned potential's quench at 7 K/ps in LAMMPS, 4 melts to a run, 4 runs (399 to 401 atoms): 3,654 to 3,725 s each on 4 vCPUs (AMD EPYC).", "a learned potential's quench of 6 small cells in LAMMPS (82 atoms): 203 s on 4 vCPUs (AMD EPYC).", "r²SCAN relaxation, 6 runs (80 to 82 atoms): 26 to 73 s each on 16 vCPUs (AMD EPYC).", "r²SCAN single point, 6 runs (80 to 82 atoms): 9 to 19 s each on 16 vCPUs (AMD EPYC, Intel Xeon).", "HSE06 single point, 6 runs (80 to 82 atoms): 19 to 25 s each on 16 vCPUs (AMD EPYC)."]}